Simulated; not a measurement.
{"material": "Fm-3m ScAs(100) on R-3m CsICl₂(11-20)", "family": "metals on semiconductors and insulators", "design": {"substrate": "CsICl2", "film": "ScAs", "fit": 1}, "method": "One abrupt interface between two stoichiometric slabs in vacuum, at 0 K, with the film strained to the substrate. Indices are on the axes of each space group's standard setting. Each crystal was relaxed beforehand in r²SCAN+rVV10 in VASP. The learned potential PET-MAD ranked its faces and endings, and with D3 chose the arrangement, and but for magnetic metals and some other magnets set the film's thinning and inner displacements and each slab's far face, which DFT holds as they are. r²SCAN+rVV10 in our DFT code (PAW, 480 eV, dipole correction) relaxed up to 6 Å on each side of the interface, and the same atoms of each slab alone, for up to three pairs of endings. The values are those of the pair with the highest work of separation less the cost of its two cuts, which is the potential's less what the bare slabs gain in DFT. Band edges are those of the unstrained bulk crystals in HSE06, plus any spin–orbit shift from r²SCAN in VASP, lined up by the atoms' potentials in each slab's middle, and followed to the interface along any field there.", "check_against_measurements": {"summary": "The barriers were compared with published measurements on 249 pairs, whatever face was measured and with a pair's two barriers related by its measured gap, and were 0.45 eV off for electrons and 0.53 for holes (root mean square), with the largest misses on wide gaps. Their differences between two substrates under one metal beat predicting none, though for electrons only narrowly without the gaps of over 5 eV, but those between two metals on one substrate didn't: they were 0.44 eV off against 0.38, though 70% of those measured at 0.2 eV or more had the right sign. The works were compared with those of 62 pairs, mostly from liquid drops on ceramics or glass and then raised by 28% (the median by which the solid metals' calculated surface energies exceed their liquids' measured surface tensions), and were 0.76 J/m² too high on average, most of all on nitrides, SiC and diamond, and their differences were worse than predicting none (1.04 against 0.54 J/m²). The dipole is unchecked. Where two metals' barriers were calculated to differ by 0.65 eV or more, the measured difference was typically a third of that, so a ranking of metals is the calculation's, and may not hold in real contacts. The 25 electron barriers that were calculated at 0.6 eV or less, with 1.5 eV or more for holes, were 0.5 eV too low on average. About a fifth of the library was added after this comparison: most of its magnets, ordered alloys and semimetals, every crystal of over 24 atoms, and those with Pr, Nd or a noble gas. Eleven electron barriers with those metals, seven of them Cr's, were then 0.77 eV off, or 0.43 without Cr on BN, which was 2.2 eV too low. Three more were stopped unfinished.", "properties": {"electron barrier": {"bar": "missed, with an error in a change of substrate of 0.63 eV, against a bar of 0.40 and 1.31 for predicting no change", "least_change_taken_as_resolved": "0.65 eV"}, "hole barrier": {"bar": "missed, with an error in a change of substrate of 0.80 eV, against a bar of 0.40 and 1.71 for predicting no change", "least_change_taken_as_resolved": "0.8 eV"}}, "failed": {"a barrier's change between two metals on one substrate": "an error of 0.44 eV, against a bar of 0.40 and 0.38 for predicting no change", "work of separation": "an error in a change of 1.04 J/m², against a bar of 0.45 and 0.54 for predicting no change"}}, "known_limit": "Against measurements of liquid metals on crystals with a gap, this method's works of separation did worse than predicting no change. They are those of ideal, clean faces, and can be many times the measured ones, above all on diamond, SiC and nitrides.", "warnings": ["Nothing tests how far the two crystals would react in time, or whether this interface could be grown. Other faces, endings or oxygen contents can give very different values."], "caution": "Some of these results are doubtful; see the notes after them.", "substrate": {"formula": "CsICl2", "space_group": "R-3m", "lattice_lengths_A": [6.236, 6.236, 12.248], "face": "(11-20)", "cells_in_the_ending": 1, "outer_planes_before_relaxing": "CsICl₂, CsICl₂ at 3.1 Å", "on_the_relaxed_bare_face": "each element's outermost atom lies at a depth of 0.0 Å for I, 0.0 Å for Cl and 0.4 Å for Cs", "hse06_gap_eV": 3.21, "r2scan_rvv10_gap_without_spin_orbit_coupling_eV": 2.47, "spin_orbit_coupling_included": true, "bare_ionisation_energy_eV": 6.58, "bare_electron_affinity_eV": 3.37}, "film": {"formula": "ScAs", "space_group": "Fm-3m", "lattice_lengths_A": [5.47, 5.47, 5.47], "face": "(100)", "cells_in_the_ending": 1, "outer_planes_before_relaxing": "ScAs, ScAs at 2.7 Å", "on_the_relaxed_bare_face": "each element's outermost atom lies at a depth of 0.0 Å for As and 0.2 Å for Sc", "note": "The lattice lengths are the unstrained crystal's, and the bare levels the strained film's.", "bare_work_function_eV": 4.33}, "fit": "9 cells of ScAs(100) on 3 of CsICl₂(11-20), with [01-3] along [2-201], in 132.3 Å² and 162 atoms; the film is strained by +2.7% and −4.3% in the plane and +0.5% along its normal", "values": {"electron_barrier_eV": 1.0, "hole_barrier_eV": 2.21, "work_of_separation_J_per_m2": 0.74, "shortest_distance_across_A": 2.4, "interface_dipole_eV": -0.04}, "standard_errors": {}, "definitions": {"electron_barrier_eV": "The substrate's conduction edge less the Fermi level.", "hole_barrier_eV": "The Fermi level less the substrate's valence edge.", "work_of_separation_J_per_m2": "The energy to part the interface into two relaxed slabs, with the film still strained.", "shortest_distance_across_A": "The shortest distance between an atom of the substrate and one of the film.", "interface_dipole_eV": "How far joining raises the film's levels against the substrate's, from where a common vacuum level puts them."}, "search": ["the learned potential PET-MAD, with D3's dispersion, relaxed 32 placings, and has a work of separation of 0.92 J/m² for this one", "CsICl₂ ends, before relaxing and in one cell of its face, in CsICl₂, CsICl₂ at 3.1 Å", "ScAs ends, before relaxing and in one cell of its face, in ScAs, ScAs at 2.7 Å"], "other_endings": [], "bonding": "shortest distance across 2.40 Å (Sc–Cl, the film's atom first); contacts within 1.17 times their covalent radii and 0.7 Å of both atoms' shortest: Sc–Cl 3.8 per nm² at 2.40–2.54 Å, Sc–I 2.3 per nm² at 2.81–3.60 Å, Sc–Cs 0.8 per nm² at 3.72 Å, As–Cs 2.3 per nm² at 4.09–4.25 Å", "structure": {"cell_A": [[-1.701, 8.101, 0.0], [-16.331, 0.0, 0.0], [0.0, 0.0, 44.8]], "symbols": "Cs I Cl Cl Cs I Cl Cl Cs I Cl Cl Cs I Cl Cl Cs I Cl Cl Cs I Cl Cl Cs I Cl Cl Cs I Cl Cl Cs I Cl Cl Cs I Cl Cl Cs I Cl Cl Cs I Cl Cl Cs I Cl Cl Cs I Cl Cl Cs I Cl Cl Cs I Cl Cl Cs I Cl Cl Cs I Cl Cl Sc As Sc As Sc As Sc As Sc As Sc As Sc As Sc As Sc As Sc As Sc As Sc As Sc As Sc As Sc As Sc As Sc As Sc As Sc As Sc As Sc As Sc As Sc As Sc As Sc As Sc As Sc As Sc As Sc As Sc As Sc As Sc As Sc As Sc As Sc As Sc As Sc As Sc As Sc As Sc As Sc As Sc As Sc As Sc As Sc As", "substrate_atoms": 72, "positions_from_the_learned_potential_A": [[-9.02, 4.05, 7.25], [-9.87, 8.1, 6.9], [-6.34, 1.79, 6.94], [-11.7, 6.3, 6.95], [-7.15, 8.1, 10.14], [-6.3, 4.05, 10.23], [-9.84, 5.76, 10.23], [-8.2, 2.34, 10.23], [-9.02, 4.05, 13.34], [-9.87, 8.1, 13.34], [-6.25, 1.69, 13.34], [-11.78, 6.41, 13.34], [-7.14, 8.1, 16.46], [-6.29, 4.05, 16.46], [-9.82, 5.74, 16.46], [-8.21, 2.36, 16.46], [-8.98, 4.05, 19.42], [-9.88, 8.09, 19.81], [-6.3, 1.73, 19.9], [-11.72, 6.33, 19.71], [-11.04, 1.62, 23.42], [-6.02, 3.93, 23.87], [-9.73, 4.83, 24.13], [-7.69, 0.58, 24.32], [-3.57, 4.05, 7.25], [-4.43, 8.1, 6.9], [-0.9, 1.79, 6.94], [-6.26, 6.3, 6.95], [-1.71, 8.1, 10.14], [-0.86, 4.05, 10.23], [-4.4, 5.76, 10.23], [-2.76, 2.34, 10.23], [-3.57, 4.05, 13.34], [-4.42, 8.1, 13.34], [-0.81, 1.69, 13.34], [-6.34, 6.41, 13.34], [-1.7, 8.1, 16.46], [-0.85, 4.05, 16.46], [-4.38, 5.74, 16.46], [-2.76, 2.36, 16.46], [-3.58, 4.04, 19.45], [-4.4, 8.08, 19.49], [-0.85, 1.76, 19.44], [-6.25, 6.31, 19.47], [-7.2, 7.22, 22.57], [-1.99, 4.13, 23.47], [-4.48, 7.46, 24.32], [-3.19, 2.26, 22.38], [-14.46, 4.05, 7.25], [-15.32, 8.1, 6.9], [-11.78, 1.79, 6.94], [-17.15, 6.3, 6.95], [-12.6, 8.1, 10.14], [-11.74, 4.05, 10.23], [-15.29, 5.76, 10.23], [-13.64, 2.34, 10.23], [-14.46, 4.05, 13.34], [-15.31, 8.1, 13.34], [-11.69, 1.69, 13.34], [-17.22, 6.41, 13.34], [-12.59, 8.1, 16.46], [-11.74, 4.05, 16.46], [-15.27, 5.74, 16.46], [-13.65, 2.36, 16.46], [-14.42, 4.17, 19.5], [-13.57, 0.08, 19.98], [-11.73, 1.9, 19.99], [-17.11, 6.42, 19.99], [-0.28, 0.62, 22.53], [-13.41, 5.95, 23.8], [-17.1, 6.33, 24.33], [-14.35, 2.25, 24.22], [-6.93, 0.4, 37.71], [-8.31, 2.65, 37.9], [-8.31, 2.65, 35.09], [-6.93, 0.4, 35.06], [-6.93, 0.4, 32.34], [-8.31, 2.65, 32.34], [-8.28, 2.67, 29.59], [-6.94, 0.4, 29.6], [-7.03, 0.43, 26.62], [-8.37, 2.69, 26.94], [-10.75, 1.3, 37.71], [-12.13, 3.55, 37.9], [-12.13, 3.55, 35.09], [-10.75, 1.3, 35.06], [-10.75, 1.3, 32.34], [-12.13, 3.55, 32.34], [-12.14, 3.57, 29.56], [-10.76, 1.3, 29.7], [-10.75, 1.31, 27.11], [-12.1, 3.52, 26.86], [-9.69, 4.9, 37.71], [-11.07, 7.15, 37.9], [-11.07, 7.15, 35.09], [-9.69, 4.9, 35.06], [-9.69, 4.9, 32.34], [-11.07, 7.15, 32.34], [-11.05, 7.13, 29.59], [-9.69, 4.9, 29.6], [-9.72, 4.92, 26.51], [-11.13, 7.15, 26.91], [-14.57, 2.2, 37.71], [-15.95, 4.45, 37.9], [-15.94, 4.45, 35.09], [-14.57, 2.2, 35.06], [-14.57, 2.2, 32.34], [-15.95, 4.45, 32.34], [-15.92, 4.44, 29.58], [-14.56, 2.19, 29.61], [-14.53, 2.19, 26.62], [-15.94, 4.4, 26.92], [-13.51, 5.8, 37.71], [-14.89, 8.05, 37.9], [-14.89, 8.05, 35.09], [-13.51, 5.8, 35.06], [-13.51, 5.8, 32.34], [-14.89, 8.05, 32.34], [-14.91, 8.03, 29.57], [-13.51, 5.8, 29.6], [-13.5, 5.79, 26.59], [-14.86, 8.04, 26.88], [-2.06, 3.1, 37.71], [-3.43, 5.35, 37.9], [-3.43, 5.35, 35.09], [-2.06, 3.1, 35.06], [-2.05, 3.1, 32.34], [-3.43, 5.35, 32.34], [-3.46, 5.35, 29.58], [-2.06, 3.09, 29.62], [-2.04, 3.1, 26.88], [-3.42, 5.32, 26.91], [-17.33, 6.7, 37.71], [-0.67, 0.85, 37.9], [-0.67, 0.85, 35.09], [-17.33, 6.7, 35.06], [-17.33, 6.7, 32.34], [-0.67, 0.85, 32.34], [-0.67, 0.84, 29.54], [-17.33, 6.69, 29.62], [-17.31, 6.67, 26.8], [-0.64, 0.86, 26.83], [-5.87, 4.0, 37.71], [-7.25, 6.25, 37.9], [-7.25, 6.25, 35.09], [-5.87, 4.0, 35.06], [-5.87, 4.0, 32.34], [-7.25, 6.25, 32.34], [-7.27, 6.25, 29.51], [-5.88, 4.01, 29.59], [-5.91, 4.02, 26.62], [-7.28, 6.31, 26.81], [-4.82, 7.6, 37.71], [-4.49, 1.75, 37.9], [-4.49, 1.75, 35.09], [-4.82, 7.6, 35.06], [-4.81, 7.6, 32.34], [-4.49, 1.75, 32.34], [-4.52, 1.75, 29.53], [-4.82, 7.61, 29.6], [-4.79, 7.61, 26.67], [-4.49, 1.77, 26.82]], "relaxed_positions_A": [[-9.02, 4.05, 7.25], [-9.87, 8.1, 6.9], [-6.34, 1.79, 6.94], [-11.7, 6.3, 6.95], [-7.15, 8.1, 10.14], [-6.3, 4.05, 10.23], [-9.84, 5.76, 10.23], [-8.2, 2.34, 10.23], [-9.02, 4.05, 13.34], [-9.87, 8.1, 13.34], [-6.25, 1.69, 13.34], [-11.78, 6.41, 13.34], [-7.14, 8.1, 16.46], [-6.29, 4.05, 16.46], [-9.82, 5.74, 16.46], [-8.21, 2.36, 16.46], [-8.99, 4.07, 19.54], [-9.9, 8.11, 19.74], [-6.29, 1.73, 19.79], [-11.75, 6.36, 19.61], [-10.97, 1.63, 23.35], [-6.02, 3.91, 23.83], [-9.71, 4.83, 24.1], [-7.72, 0.6, 24.28], [-3.57, 4.05, 7.25], [-4.43, 8.1, 6.9], [-0.9, 1.79, 6.94], [-6.26, 6.3, 6.95], [-1.71, 8.1, 10.14], [-0.86, 4.05, 10.23], [-4.4, 5.76, 10.23], [-2.76, 2.34, 10.23], [-3.57, 4.05, 13.34], [-4.42, 8.1, 13.34], [-0.81, 1.69, 13.34], [-6.34, 6.41, 13.34], [-1.7, 8.1, 16.46], [-0.85, 4.05, 16.46], [-4.38, 5.74, 16.46], [-2.76, 2.36, 16.46], [-3.59, 4.08, 19.55], [-4.42, 8.09, 19.49], [-0.87, 1.75, 19.41], [-6.28, 6.32, 19.45], [-7.23, 7.19, 22.62], [-2.01, 4.14, 23.41], [-4.48, 7.45, 24.26], [-3.18, 2.22, 22.34], [-14.46, 4.05, 7.25], [-15.32, 8.1, 6.9], [-11.78, 1.79, 6.94], [-17.15, 6.3, 6.95], [-12.6, 8.1, 10.14], [-11.74, 4.05, 10.23], [-15.29, 5.76, 10.23], [-13.64, 2.34, 10.23], [-14.46, 4.05, 13.34], [-15.31, 8.1, 13.34], [-11.69, 1.69, 13.34], [-17.22, 6.41, 13.34], [-12.59, 8.1, 16.46], [-11.74, 4.05, 16.46], [-15.27, 5.74, 16.46], [-13.65, 2.36, 16.46], [-14.45, 4.25, 19.97], [-13.6, 0.12, 19.88], [-11.74, 1.92, 19.88], [-17.16, 6.47, 19.85], [-0.28, 0.62, 22.56], [-13.41, 5.95, 23.72], [-17.1, 6.3, 24.28], [-14.29, 2.2, 24.16], [-6.93, 0.39, 37.65], [-8.31, 2.64, 37.84], [-8.31, 2.64, 35.03], [-6.93, 0.39, 35.01], [-6.93, 0.39, 32.28], [-8.31, 2.64, 32.28], [-8.29, 2.66, 29.56], [-6.93, 0.39, 29.54], [-7.03, 0.43, 26.62], [-8.37, 2.68, 26.9], [-10.75, 1.29, 37.65], [-12.13, 3.54, 37.84], [-12.13, 3.54, 35.03], [-10.75, 1.29, 35.01], [-10.75, 1.29, 32.28], [-12.13, 3.54, 32.28], [-12.14, 3.56, 29.52], [-10.75, 1.29, 29.65], [-10.76, 1.29, 27.06], [-12.1, 3.52, 26.8], [-9.69, 4.89, 37.65], [-11.07, 7.14, 37.84], [-11.07, 7.14, 35.03], [-9.69, 4.89, 35.01], [-9.69, 4.89, 32.28], [-11.07, 7.14, 32.28], [-11.06, 7.12, 29.55], [-9.69, 4.9, 29.53], [-9.72, 4.91, 26.51], [-11.12, 7.15, 26.86], [-14.57, 2.19, 37.65], [-15.95, 4.44, 37.84], [-15.95, 4.44, 35.03], [-14.57, 2.19, 35.01], [-14.57, 2.19, 32.28], [-15.95, 4.44, 32.28], [-15.93, 4.43, 29.54], [-14.56, 2.18, 29.55], [-14.52, 2.17, 26.6], [-15.94, 4.39, 26.86], [-13.51, 5.79, 37.65], [-14.89, 8.04, 37.84], [-14.89, 8.04, 35.03], [-13.51, 5.79, 35.01], [-13.51, 5.79, 32.28], [-14.89, 8.04, 32.28], [-14.91, 8.03, 29.53], [-13.51, 5.79, 29.53], [-13.5, 5.78, 26.6], [-14.86, 8.02, 26.83], [-2.06, 3.09, 37.65], [-3.44, 5.34, 37.84], [-3.43, 5.34, 35.03], [-2.06, 3.09, 35.01], [-2.05, 3.09, 32.28], [-3.43, 5.34, 32.28], [-3.45, 5.34, 29.54], [-2.06, 3.08, 29.57], [-2.05, 3.08, 26.85], [-3.42, 5.32, 26.87], [-17.33, 6.69, 37.65], [-0.68, 0.84, 37.84], [-0.67, 0.84, 35.03], [-17.33, 6.69, 35.01], [-17.33, 6.69, 32.28], [-0.68, 0.84, 32.28], [-0.67, 0.84, 29.5], [-17.33, 6.68, 29.57], [-17.31, 6.66, 26.79], [-0.64, 0.85, 26.78], [-5.88, 3.99, 37.65], [-7.25, 6.24, 37.84], [-7.25, 6.24, 35.03], [-5.88, 3.99, 35.01], [-5.87, 3.99, 32.28], [-7.25, 6.24, 32.28], [-7.26, 6.25, 29.48], [-5.88, 4.0, 29.53], [-5.89, 4.01, 26.64], [-7.28, 6.3, 26.77], [-4.82, 7.59, 37.65], [-4.49, 1.74, 37.84], [-4.49, 1.74, 35.03], [-4.82, 7.59, 35.01], [-4.81, 7.59, 32.28], [-4.49, 1.74, 32.28], [-4.51, 1.74, 29.49], [-4.82, 7.59, 29.54], [-4.78, 7.6, 26.64], [-4.49, 1.75, 26.78]], "largest_force_eV_per_A": 0.027}, "notes_on_the_results": {"warnings": ["ScAs has few states at its Fermi level, which its faces, strain or doping can therefore move, and it's calculated without spin–orbit coupling.", "The joined cell has rearranged, moving an atom of I in CsICl₂ by 2.7 Å, and another search could end elsewhere.", "The crystals have begun to react or mix, and the values include that. These atoms have lost at least half of their shortest bonds to their own crystal, and are bonded to the other: 2 I of CsICl₂ (from Cl to Sc) and 4 Cl of CsICl₂ (from I to Sc)."]}, "run_times": ["structure search with the learned potential PET-MAD and D3 (162 atoms): 369 s on 16 vCPUs (AMD EPYC).", "r²SCAN+rVV10 potentials and edges of a bulk crystal in our DFT code (4 atoms): 6 s on 16 vCPUs (Intel Xeon).", "HSE06 band edges of a bulk crystal in our DFT code (4 atoms): 6 s on 16 vCPUs (AMD EPYC).", "r²SCAN+rVV10 relaxation of a slab in our DFT code, 3 runs (72 to 162 atoms): 46 to 636 s each on 16 vCPUs (AMD EPYC, Intel Xeon).", "r²SCAN+rVV10 single point of a slab in our DFT code (162 atoms): 546 s on 60 vCPUs (AMD EPYC).", "r²SCAN+rVV10 single point of a slab in our DFT code, 2 runs (72 to 90 atoms): 125 to 149 s each on 16 vCPUs (AMD EPYC)."]}